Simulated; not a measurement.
{"formula": "In11Se16", "space_group": "P-4m2", "property": "Bader charges", "method": {"name": "r²SCAN+rVV10, with Bader's analysis of the density", "program": "our DFT code", "known_error": "In our tests on over 100 crystals, our DFT code's and VASP's mean charges of an element differed by 0.01 e in the median, and by about 0.3 e at most, in perchlorates, where our DFT code's match a calculation with all the electrons."}, "notes": ["Sites are numbered by element in the order of the structure's list, and are given only where an element's atoms differ by 0.05 e or more.", "A Bader charge is not an oxidation state: in a salt it's usually smaller, and in an alloy it also counts how the atoms share the space.", "Our own script averages the atoms' charges, and gives any maximum of the density on a bond between two like atoms of a non-metal or metalloid to those atoms.", "Electrons between the atoms, as in an electride, count as an atom's unless the density has a maximum there."], "values": {"mean_charges_e": {"In": 1.2, "Se": -0.82}, "charges_of_unlike_sites_e": {"In1": 1.14, "In2": 1.1, "In3": 1.22, "In4": 1.23, "Se1": -0.83, "Se2": -0.86, "Se3": -0.76, "Se4": -0.84}, "mean_basin_volumes_Å3": {"In": 18.5, "Se": 32.7}}, "structure": {"cell": {"a": 8.071, "c": 11.164}, "sites": [["In", "1a", 0, 0, 0], ["In", "2g", 0, 0.5, 0.2564], ["In", "4j", 0.2739, 0, 0.3802], ["In", "4k", 0.2537, 0.5, 0.8621], ["Se", "4j", 0.2219, 0, 0.6233], ["Se", "4j", 0.2677, 0, 0.1293], ["Se", "4k", 0.245, 0.5, 0.624], ["Se", "4k", 0.2645, 0.5, 0.1146]], "relaxed_in": "r²SCAN+rVV10", "starting_structure": "a guess, made by putting other elements into another crystal's structure, and relaxing or resizing it with learned potentials"}, "ground_state": {"method": "r²SCAN+rVV10", "program": "our DFT code", "energy_above_hull_meV_per_atom": 11, "magnetic_order": "none"}, "run_times": {"this_property": ["Our DFT code, r²SCAN+rVV10 single point with Bader charges (27 atoms, 150 k-points): 47 s on 16 vCPUs (AMD EPYC)."]}}